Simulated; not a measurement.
{"property": "cleavage with guests", "host": "Ge", "host_structure": "diamond-cubic", "plane": "(1 1 1)", "guest": "H between sites", "coverage": "7.16 per nm², which is 1 in 1 of the plane's own cells", "series": ["The cleavage of diamond-cubic Ge on (1 1 1), with guests between sites, 1 in 1 cell", "The cleavage of diamond-cubic Ge on (1 1 1), with H between sites"], "definition": "The guests lie in an ordered sheet at the cut. The work of separation is the energy to part the crystal at a cut, per unit area, and so is the sum of the two new faces' energies. The rigid one moves the two sides apart with no atom relaxed, and the traction is its slope with the opening. The relaxed work's change for each guest is the guest's energy on the new face less that in the crystal, which is the segregation energy in Rice and Wang's theory of embrittlement. A negative one weakens the crystal. The number of guests is fixed, as in a fast fracture, and every cell is neutral. The relaxed work takes them from their lowest form in the crystal to their lowest on a face, and the rigid one parts the crystal as it has relaxed around them. The rigid values are those of one cut. The cut one layer further along, or one that leaves the guests on the other half, can be weaker. Other defects of the same atoms in the crystal, such as a guest on a host atom's site, with that atom pushed out, weren't searched, and may be lower. The z axis is the plane's normal, so a slab's upper face is (1 1 1).", "method": "r²SCAN in VASP 6.6.1 (a patched build), on 10 sites that are 16.4 Å thick, in a cell of 4.02 × 4.02 Å at 60°, with about 12.5 Å of vacuum once they're apart. The learned potential PET-MAD ranked the plane's cuts, of which r²SCAN's lowest was taken, and searched the clean faces for a reconstruction in this cell. It then relaxed the guest from a grid over the faces and from just under them, and from the crystal's empty spheres and bonds near the cut, in 174 relaxations. r²SCAN relaxed the lowest forms, and every value and structure here is DFT's. In the crystal the plane's lattice and the cell's lean were held, and its height relaxed on the coarser mesh, so the traction at no opening isn't quite zero. Moments were tried with the guest in the crystal and on a face. Proposed forms in which a layer peels off, or a whole dense plane of a clean face slides onto other sites, were left out, since in a metastable crystal they begin another phase. The slab's middle, with 2 of its atoms, was held as in the crystal. The rest was relaxed on 25 k-points, and the energy is on 64 k-points, with Gaussian smearing of 0.1 eV and, where its faces differ, a dipole correction. A relaxation had that only if the slab has a gap and its two vacuum levels differ by over 1 eV. The closed cell has the same points in the plane, and its cut was opened by lengthening its third vector, with fewer points along that as it opens. All values are from plane waves to 600 eV and the PAW datasets Ge_d_GW and H_GW. Stresses were corrected for the basis's Pulay stress. Moments, parallel on each face, were tried on the atoms that lose bonds, in the rigid cut and in any low slab with a gap under 0.6 eV. A magnetic state is given if it's over 4 meV lower, so where moments are just setting in, a traction can be too high by a few per cent of the peak. PBEsol and r²SCAN+rVV10 repeated the key energies, and the traction at r²SCAN's peak, as single points on its structures, strained to their own lattices, but for r²SCAN+rVV10, which is on r²SCAN's. HSE06 repeated the relaxed work on the unstrained structures and 16 k-points, with r²SCAN's change to the finer mesh added. The other functionals had the starting moments of r²SCAN's magnetic states, and tried no others. But where the guest's odd electron had no moment, HSE06 was also run with the cell's moment held at 1 μB, and the lower state is given. Holding it lowered the closed cell by 0.02 eV. Bader's charges are from critic2. In Si's buckled faces they make the raised atoms positive, though those are usually held to take the electrons, so they aren't a measure of how the dangling bonds are filled. Neighbours are listed out to 3.00 Å, or to 1.22 times the nearest one's distance if that is more, and gaps are those on the k-mesh. There is no spin–orbit coupling, zero-point motion or temperature.", "known_errors": "Values of this sort haven't been checked against measurements. In a few tests, a finer k-mesh, a thicker slab or single points in a second code, our DFT code, moved a guest's change in the relaxed work by about 0.01 eV, or under 1% of its cell's work. A harder search of 9 random cases moved none by over 0.01 eV. Those forms are included, but a face, or a guest on a site, may have a lower one too. The changes in the rigid work and the traction depend far more on the guest's form, and on how it lies to the cut: with N in AlN, two equally low forms give the first as 0.0 and −1.0 eV. ", "doubts": ["Some of these results are doubtful; see the notes after them."], "change_in_the_relaxed_work_eV_per_guest": {"r2SCAN": -1.97, "PBEsol": -1.78, "r2SCAN+rVV10": -2.03, "HSE06": -2.13}, "agreement_on_that_change": "The methods agree on the sign. They span 0.35 eV, or 18% of their mean size.", "change_in_the_relaxed_work_percent": {"r2SCAN": -92.9, "PBEsol": -84.3, "r2SCAN+rVV10": -86.4, "HSE06": -98.0}, "change_in_the_rigid_work_eV_per_guest": {"r2SCAN": -1.64, "PBEsol": -1.52, "r2SCAN+rVV10": -1.7}, "change_in_the_peak_traction_percent": {"r2SCAN": -64.7, "PBEsol": -57.2, "r2SCAN+rVV10": -61.2}, "agreement_on_the_traction's_change": "The methods agree on the sign. They span 7.5 percentage points, or 12% of their mean size.", "relaxed_work_of_separation_J_per_m2": {"with_guests": {"r2SCAN": 0.173, "PBEsol": 0.381, "r2SCAN+rVV10": 0.368, "HSE06": 0.051}, "clean": {"r2SCAN": 2.43, "PBEsol": 2.43, "r2SCAN+rVV10": 2.7, "HSE06": 2.49}}, "peak_traction_GPa": {"with_guests": {"r2SCAN": 5.98, "PBEsol": 6.69, "r2SCAN+rVV10": 6.74}, "clean": {"r2SCAN": 16.9, "PBEsol": 15.6, "r2SCAN+rVV10": 17.4}}, "cut": {"bonds_broken_in_the_cell": "1 Ge–Ge of 2.46 Å", "outermost_atoms": "1 Ge on both faces", "gap_between_its_atomic_planes_ang": 2.46}, "perfect_crystal_r2SCAN": {"space_group": "Fd-3m (227)", "conventional_cell_to_which_the_indices_refer": {"a_ang": 5.681}, "gap_eV": 0.31, "atoms": [{"element": "Ge", "neighbours_ang": "4 Ge at 2.460", "bader_charge_e": 0.0}]}, "guest_in_the_crystal_r2SCAN": {"distance_from_the_cut's_middle_ang": 0.0, "neighbours_ang": "2 Ge at 1.790", "bader_charge_e": -0.24, "expansion_along_the_normal_on_the_coarser_mesh_ang": 1.09, "that_on_the_finer_mesh_estimated_from_its_remaining_stress_ang": 1.03, "gap_eV": 0.0, "starts_on_the_coarser_mesh": [{"start": "one of the search's", "ended": "as the one given"}, {"start": "one of the search's", "energy_eV": 0.67, "distance_from_the_cut's_middle_ang": 0.02, "neighbours_ang": "1 Ge at 1.792, 1 Ge at 1.862, 2 Ge at 2.607, 1 Ge at 2.873, 1 Ge at 2.912"}, {"start": "one of the search's", "energy_eV": 0.65, "distance_from_the_cut's_middle_ang": 0.53, "neighbours_ang": "1 Ge at 1.571, 1 Ge at 2.582, 2 Ge at 2.883, 1 Ge at 2.897, 2 Ge at 2.944, 2 Ge at 2.968"}, {"start": "the largest empty sphere, with a moment", "energy_eV": 1.06, "distance_from_the_cut's_middle_ang": 0.44, "neighbours_ang": "3 Ge at 2.450, 1 Ge at 2.461, 3 Ge at 2.846, 3 Ge at 2.857", "moment_muB": 0.2}, {"start": "a shake of the best", "energy_eV": 0.0}], "structure": {"cell_ang": [[4.017, 0.0, 0.0], [2.009, 3.479, 0.0], [-2.009, -1.16, 17.494]], "atoms_ang": ["Ge 2.022 1.178 1.774", "Ge 4.031 2.338 2.553", "Ge 4.031 2.338 5.018", "Ge 6.039 3.497 5.841", "Ge 6.039 3.497 8.319", "Ge 8.048 4.657 9.142", "Ge 8.048 4.657 11.621", "Ge 10.056 5.816 12.443", "Ge 10.056 5.816 14.908", "Ge 12.065 6.976 15.688", "H 2.022 1.178 -0.016"]}}, "guest_on_a_face_r2SCAN": {"face": "upper", "height_over_the_host's_outermost_atom_ang": 1.54, "neighbours_ang": "1 Ge at 1.543", "bader_charge_e": -0.31, "moment_muB": 0.0, "work_function_eV": {"upper_face": 4.3, "lower_face": 4.55}, "moment_muB_per_cell": 0.96, "starts_on_the_coarser_mesh": [{"start": "one of the search's", "ended": "as the one given"}, {"start": "a shake of the best", "energy_eV": 0.0}], "structure": {"cell_ang": [[4.017, 0.0, 0.0], [2.009, 3.479, 0.0], [0.0, 0.0, 26.4]], "atoms_ang": ["Ge 2.006 1.159 6.275", "Ge 4.015 2.319 7.048", "Ge 4.015 2.319 9.538", "Ge 6.023 3.479 10.348", "Ge 6.023 3.479 12.810", "Ge 8.032 4.638 13.630", "Ge 8.032 4.638 16.085", "Ge 10.040 5.798 16.900", "Ge 10.040 5.798 19.347", "Ge 12.049 6.957 20.123", "H 2.006 3.479 21.666"]}}, "clean_slab_r2SCAN": {"slab_gap_eV": 0.0, "work_function_eV": 4.5, "moment_muB_per_cell": 1.65, "largest_move_from_the_crystal's_sites_ang": 0.04}, "rigid_opening_with_guests_r2SCAN": {"columns": ["opening_ang", "energy_J_per_m2", "traction_GPa", "gap_eV", "largest_moment_muB"], "rows": ["0 | 0.0 | 0.1 | 0.0 | –", "0.25 | 0.093 | 5.97 | 0.0 | –", "0.33 | 0.142 | 5.98 | 0.0 | –", "0.45 | 0.218 | 5.83 | 0.0 | –", "0.65 | 0.295 | 4.34 | 0.0 | 0.2", "0.9 | 0.386 | 2.96 | 0.0 | 0.23", "1.4 | 0.481 | 1.12 | 0.0 | 0.26", "2.2 | 0.532 | 0.36 | 0.0 | 0.28", "apart | 0.557 | – | 0.05 | 0.28"]}, "rigid_opening_clean_r2SCAN": {"columns": ["opening_ang", "energy_J_per_m2", "traction_GPa", "gap_eV", "largest_moment_muB"], "rows": ["0 | 0.0 | 0.07 | 0.31 | –", "0.25 | 0.195 | 13.2 | 0.12 | –", "0.45 | 0.499 | 16.4 | 0.02 | –", "0.6 | 0.753 | 16.9 | 0.12 | –", "0.65 | 0.837 | 16.9 | 0.11 | –", "0.9 | 1.246 | 15.5 | 0.0 | –", "1.4 | 1.896 | 10.4 | 0.0 | –", "2.2 | 2.319 | 2.15 | 0.0 | 0.25", "apart | 2.442 | – | 0.0 | 0.27"]}, "notes_on_the_results": {"doubts": ["Up to an opening of 0.9 Å the work of r²SCAN's tractions is 0.41 J/m², but its energy rose by 0.39. The two should agree, unless the state changes between the points.", "The parted crystal is nearly as low as the guests' form in the crystal, or lower. So that form is probably only metastable, and a crack with the guests on its faces, which wasn't searched, may lie lower."]}, "run_times": ["r²SCAN relaxation of the crystal, in VASP (2 atoms): 154 s on 16 vCPUs (AMD EPYC).", "a search of cuts and their faces on the learned potential PET-MAD (10 atoms): 93 s on 16 vCPUs (AMD EPYC).", "r²SCAN relaxation of a slab, in VASP, 4 runs (10 to 11 atoms): 158 to 486 s each on 16 vCPUs (AMD EPYC).", "r²SCAN relaxation of a slab, from a shake, in VASP, 2 runs (10 to 11 atoms): 1,129 to 1,317 s each on 16 vCPUs (AMD EPYC, Intel Xeon).", "a search of faces in a wider cell on the learned potential PET-MAD (10 atoms): 128 s on 16 vCPUs (AMD EPYC).", "r²SCAN trial of moments, in VASP, 4 runs (10 to 11 atoms): 195 to 455 s each on 16 vCPUs (AMD EPYC).", "a search of a guest's sites on the learned potential PET-MAD (10 atoms): 84 s on 16 vCPUs (AMD EPYC).", "r²SCAN single point of the closed cell, in VASP, 5 runs (10 to 11 atoms): 35 to 341 s each on 16 vCPUs (AMD EPYC, Intel Xeon).", "r²SCAN single point of a slab, in VASP, 6 runs (10 to 11 atoms): 129 to 525 s each on 16 vCPUs (AMD EPYC).", "r²SCAN single point of a partly opened cut, in VASP, 14 runs (10 to 11 atoms): 180 to 1,326 s each on 16 vCPUs (AMD EPYC, Intel Xeon).", "PBEsol relaxation of the crystal, in VASP (2 atoms): 26 s on 16 vCPUs (AMD EPYC).", "PBEsol single point of the closed cell, in VASP, 2 runs (10 to 11 atoms): 41 to 48 s each on 16 vCPUs (AMD EPYC).", "PBEsol single point of a slab, in VASP, 6 runs (10 to 11 atoms): 99 to 300 s each on 16 vCPUs (AMD EPYC, Intel Xeon).", "PBEsol single point of a partly opened cut, in VASP, 2 runs (10 to 11 atoms): 60 to 92 s each on 16 vCPUs (AMD EPYC).", "r²SCAN+rVV10 single point of the closed cell, in VASP, 2 runs (10 to 11 atoms): 118 to 243 s each on 16 vCPUs (AMD EPYC, Intel Xeon).", "r²SCAN+rVV10 single point of a slab, in VASP, 4 runs (10 to 11 atoms): 252 to 556 s each on 16 vCPUs (AMD EPYC).", "r²SCAN+rVV10 single point of a partly opened cut, in VASP, 2 runs (10 to 11 atoms): 520 to 1,328 s each on 16 vCPUs (AMD EPYC, Intel Xeon).", "HSE06 single point of the closed cell, in VASP, 3 runs (10 to 11 atoms): 421 to 842 s each on 32 vCPUs (AMD EPYC, Intel Xeon).", "HSE06 single point of a slab, in VASP, 2 runs (10 to 11 atoms): 1,570 to 2,545 s each on 32 vCPUs (AMD EPYC).", "a search of a guest's sites under the faces on the learned potential PET-MAD (10 atoms): 26 s on 16 vCPUs (Intel Xeon).", "a search of a guest's sites in the crystal on the learned potential PET-MAD (10 atoms): 46 s on 16 vCPUs (Intel Xeon).", "r²SCAN relaxation of the crystal with its guest, in VASP, 4 runs (11 atoms): 281 to 1,925 s each on 16 vCPUs (AMD EPYC, Intel Xeon).", "r²SCAN relaxation of the crystal with its guest, from a shake, in VASP (11 atoms): 1,322 s on 16 vCPUs (AMD EPYC)."]}